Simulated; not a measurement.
{"material": "R-3m CaCN₂(01-12) on Pn-3m SiC₂N₄(110)", "family": "junctions of semiconductors and insulators", "design": {"substrate": "SiC2N4", "film": "CaCN2", "fit": 1}, "method": "One abrupt interface between two stoichiometric slabs in vacuum, at 0 K, with the film strained to the substrate. Indices are on the axes of each space group's standard setting. Each crystal was relaxed beforehand in r²SCAN+rVV10 in VASP. The learned potential PET-MAD ranked its faces and endings, and with D3 chose the arrangement, and but for magnetic metals and some other magnets set the film's thinning and inner displacements and each slab's far face, which DFT holds as they are. r²SCAN+rVV10 in our DFT code (PAW, 480 eV, dipole correction) relaxed up to 6 Å on each side of the interface, and the same atoms of each slab alone, for up to three pairs of endings. The values are those of the pair with the highest work of separation less the cost of its two cuts, which is the potential's less what the bare slabs gain in DFT. Band edges are those of the unstrained bulk crystals in HSE06, plus any spin–orbit shift from r²SCAN in VASP, lined up by the atoms' potentials in each slab's middle, and followed to the interface along any field there.", "check_against_measurements": {"summary": "The valence offsets were compared with published measurements on 103 pairs, whatever face was measured, and the conduction offsets on 40, many of them derived from measured gaps. They were 0.91 and 0.93 eV off (root mean square). Half of the valence offsets were within 0.38 eV, but 19 missed by over 1 eV, and the worst by 3.9 eV. Sorted afterwards, those with a face that is said to be made neutral by a partly filled plane, or with a warning of a field, did no better than predicting no change, and those with a gap of over 6 eV were about 1.2 eV off. The work and the dipole are unchecked. About a fifth of the library was added after this comparison: most of its magnets, ordered alloys and semimetals, every crystal of over 24 atoms, and those with Pr, Nd or a noble gas.", "properties": {"valence offset": {"bar": "missed, with a mean error in a change of 0.92 eV, against a bar of 0.35 and 1.76 for predicting no change", "least_change_taken_as_resolved": "0.95 eV"}, "conduction offset": {"bar": "missed, with a mean error in a change of 0.70 eV, against a bar of 0.35 and 1.42 for predicting no change", "least_change_taken_as_resolved": "0.95 eV"}}}, "known_limit": "Our DFT code often warns that a k-mesh, which is shifted off Γ, lacks the crystal's symmetry. For 107 bulk crystals with that warning, the HSE06 gaps were within 0.1 eV of VASP's. Its effect on the slabs is untested.", "warnings": ["Nothing tests how far the two crystals would react in time, or whether this interface could be grown. Other faces, endings or oxygen contents can give very different values."], "caution": "Some of these results are doubtful; see the notes after them.", "substrate": {"formula": "SiC2N4", "space_group": "Pn-3m", "lattice_lengths_A": [6.639, 6.639, 6.639], "face": "(110)", "cells_in_the_ending": 1, "outer_planes_before_relaxing": "N, C at 1.0 Å, N at 2.0 Å (the cut goes through a plane of N₂, and leaves it partly filled, with N)", "on_the_relaxed_bare_face": "each element's outermost atom lies at a depth of 0.0 Å for N, 0.0 Å for C and 0.7 Å for Si", "hse06_gap_eV": 5.56, "r2scan_rvv10_gap_without_spin_orbit_coupling_eV": 4.79, "spin_orbit_coupling_included": false, "bare_ionisation_energy_eV": 7.17, "bare_electron_affinity_eV": 1.61}, "film": {"formula": "CaCN2", "space_group": "R-3m", "lattice_lengths_A": [3.667, 3.667, 14.834], "face": "(01-12)", "cells_in_the_ending": 1, "outer_planes_before_relaxing": "N, CaC at 0.5 Å, N at 1.0 Å, N at 2.9 Å", "on_the_relaxed_bare_face": "each element's outermost atom lies at a depth of 0.0 Å for N, 0.3 Å for C and 0.3 Å for Ca", "note": "The lattice lengths are the unstrained crystal's, and the bare levels the strained film's.", "hse06_gap_eV": 4.85, "r2scan_rvv10_gap_without_spin_orbit_coupling_eV": 3.92, "spin_orbit_coupling_included": false, "bare_ionisation_energy_eV": 5.39, "bare_electron_affinity_eV": 0.53}, "fit": "3 cells of CaCN₂(01-12) on 1 of SiC₂N₄(110), with [20-2-1] along [001], in 62.3 Å² and 140 atoms; the film is strained by +4.5% and +0.8% in the plane and −0.1% along its normal", "values": {"valence_offset_eV": 0.99, "conduction_offset_eV": 0.28, "work_of_separation_J_per_m2": 0.76, "shortest_distance_across_A": 1.73, "interface_dipole_eV": -0.79, "alignment": "staggered (type II), with the lower conduction edge in SiC₂N₄ and the higher valence edge in CaCN₂"}, "standard_errors": {}, "definitions": {"valence_offset_eV": "The film's valence edge less the substrate's.", "conduction_offset_eV": "The film's conduction edge less the substrate's.", "work_of_separation_J_per_m2": "The energy to part the interface into two relaxed slabs, with the film still strained.", "shortest_distance_across_A": "The shortest distance between an atom of the substrate and one of the film.", "interface_dipole_eV": "How far joining raises the film's levels against the substrate's, from where a common vacuum level puts them."}, "search": ["the learned potential PET-MAD, with D3's dispersion, relaxed 32 placings, and has a work of separation of −0.06 J/m² for this one", "SiC₂N₄ ends, before relaxing and in one cell of its face, in N, C at 1.0 Å, N at 2.0 Å (the cut goes through a plane of N₂, and leaves it partly filled, with N)", "CaCN₂ ends, before relaxing and in one cell of its face, in N, CaC at 0.5 Å, N at 1.0 Å, N at 2.9 Å"], "other_endings": [], "bonding": "shortest distance across 1.73 Å (N–Si, the film's atom first); contacts within 1.17 times their covalent radii and 0.7 Å of both atoms' shortest: N–Si 1.6 per nm² at 1.73 Å, Ca–N 4.8 per nm² at 2.39–2.73 Å", "structure": {"cell_A": [[6.639, 0.0, 0.0], [0.0, 9.39, 0.0], [0.0, 0.0, 51.2]], "symbols": "N C N Si Si C C N N N N N N C C N N Si Si C C N N N N N N C C N N Si Si C C N N N N N N C C N N Si Si C C N N N N N C N N Ca C N N Ca C N N Ca C N N Ca C N N Ca C N N Ca C N N Ca C N N Ca C N N Ca C N N Ca C N N Ca C N N Ca C N N Ca C N N Ca C N N Ca C N N Ca C N N Ca C N N Ca C N N Ca C N N Ca C N N Ca C N", "substrate_atoms": 56, "positions_from_the_learned_potential_A": [[1.83, 4.97, 6.65], [1.46, 5.06, 7.76], [1.13, 5.14, 8.99], [6.59, 5.15, 10.09], [3.69, 0.44, 10.62], [4.73, 7.36, 10.22], [5.07, 2.67, 9.99], [3.88, 8.24, 10.47], [5.46, 6.46, 10.01], [4.66, 1.5, 9.87], [5.55, 3.74, 10.06], [2.43, 1.0, 11.52], [0.52, 5.23, 11.68], [1.7, 0.45, 12.35], [1.46, 4.98, 12.41], [0.97, 0.0, 13.16], [2.35, 4.69, 13.16], [0.0, 0.0, 14.52], [3.32, 4.69, 14.52], [4.98, 2.35, 14.52], [4.98, 7.04, 14.52], [4.29, 3.33, 14.52], [5.67, 1.37, 14.52], [4.29, 6.06, 14.52], [5.67, 8.02, 14.52], [2.35, 4.69, 15.89], [0.97, 0.0, 15.89], [1.66, 4.69, 16.87], [1.66, 0.0, 16.87], [0.97, 4.69, 17.85], [2.35, 0.0, 17.85], [0.0, 4.69, 19.22], [3.32, 0.0, 19.22], [4.98, 7.04, 19.22], [4.98, 2.35, 19.22], [4.29, 8.02, 19.22], [5.67, 6.06, 19.22], [4.29, 1.37, 19.22], [5.67, 3.33, 19.22], [2.34, 9.32, 20.61], [0.93, 4.73, 20.67], [1.4, 0.55, 21.06], [1.76, 4.86, 21.5], [0.44, 1.15, 21.51], [2.65, 4.88, 22.36], [6.39, 1.21, 23.05], [3.89, 5.87, 22.83], [5.45, 3.9, 23.25], [4.44, 8.48, 22.87], [5.31, 5.14, 23.3], [5.62, 2.73, 23.2], [3.72, 7.48, 22.73], [5.09, 0.07, 22.95], [0.7, 1.12, 24.36], [1.7, 0.39, 24.71], [2.63, 9.17, 25.12], [2.08, 2.55, 44.55], [2.16, 0.14, 44.2], [1.11, 3.23, 44.26], [4.55, 0.79, 43.94], [2.06, 0.22, 41.8], [4.43, 0.87, 41.44], [1.11, 0.87, 41.37], [2.38, 4.66, 40.95], [4.17, 1.11, 39.01], [6.53, 1.67, 38.5], [3.21, 1.68, 38.5], [2.25, 2.24, 37.99], [6.31, 1.95, 36.1], [2.02, 2.51, 35.59], [3.13, 8.77, 35.59], [4.38, 3.08, 35.07], [1.8, 2.79, 33.18], [1.94, 0.22, 32.67], [0.84, 3.35, 32.67], [4.3, 0.79, 32.16], [1.67, 0.39, 30.24], [4.08, 1.01, 29.73], [0.74, 1.06, 29.78], [1.94, 4.81, 29.41], [4.0, 1.23, 27.34], [6.36, 1.72, 26.85], [3.01, 1.89, 27.05], [2.01, 2.55, 26.82], [4.29, 5.68, 44.55], [4.37, 3.27, 44.2], [3.32, 6.36, 44.26], [0.13, 3.92, 43.94], [4.27, 3.35, 41.8], [0.0, 4.0, 41.44], [3.33, 4.0, 41.37], [4.59, 7.79, 40.95], [6.38, 4.24, 39.01], [2.1, 4.8, 38.5], [5.42, 4.81, 38.5], [4.46, 5.37, 37.99], [1.88, 5.08, 36.1], [4.24, 5.64, 35.59], [5.34, 2.51, 35.59], [6.6, 6.21, 35.07], [4.02, 5.92, 33.18], [4.16, 3.35, 32.67], [3.05, 6.48, 32.67], [6.52, 3.92, 32.16], [3.86, 3.49, 30.25], [6.2, 4.15, 29.68], [2.9, 4.15, 29.83], [4.16, 7.91, 29.35], [6.03, 4.28, 27.12], [1.81, 4.91, 27.0], [5.07, 4.96, 26.75], [4.1, 5.62, 26.4], [6.5, 8.81, 44.55], [6.59, 6.4, 44.2], [5.54, 0.1, 44.26], [2.34, 7.05, 43.94], [6.48, 6.48, 41.8], [2.22, 7.13, 41.44], [5.54, 7.13, 41.37], [0.16, 1.53, 40.95], [1.96, 7.37, 39.01], [4.31, 7.93, 38.5], [1.0, 7.94, 38.5], [0.03, 8.5, 37.99], [4.09, 8.21, 36.1], [6.45, 8.77, 35.59], [0.92, 5.64, 35.59], [2.17, 9.34, 35.07], [6.23, 9.04, 33.18], [6.37, 6.48, 32.67], [5.27, 0.22, 32.67], [2.09, 7.05, 32.16], [6.05, 6.62, 30.24], [1.79, 7.28, 29.76], [5.11, 7.27, 29.78], [6.45, 1.71, 29.33], [1.58, 7.28, 27.38], [3.92, 8.1, 26.86], [0.59, 7.96, 27.04], [6.28, 8.65, 26.77]], "relaxed_positions_A": [[1.83, 4.97, 6.65], [1.46, 5.06, 7.76], [1.13, 5.14, 8.99], [6.59, 5.15, 10.09], [3.69, 0.44, 10.62], [4.73, 7.36, 10.22], [5.07, 2.67, 9.99], [3.88, 8.24, 10.47], [5.46, 6.46, 10.01], [4.66, 1.5, 9.87], [5.55, 3.74, 10.06], [2.43, 1.0, 11.52], [0.52, 5.23, 11.68], [1.7, 0.45, 12.35], [1.46, 4.98, 12.41], [0.97, 0.0, 13.16], [2.35, 4.69, 13.16], [0.0, 0.0, 14.52], [3.32, 4.69, 14.52], [4.98, 2.35, 14.52], [4.98, 7.04, 14.52], [4.29, 3.33, 14.52], [5.67, 1.37, 14.52], [4.29, 6.06, 14.52], [5.67, 8.02, 14.52], [2.35, 4.69, 15.89], [0.97, 0.0, 15.89], [1.66, 4.69, 16.87], [1.66, 0.0, 16.87], [0.97, 4.69, 17.85], [2.35, 0.0, 17.85], [0.0, 4.69, 19.22], [3.32, 0.0, 19.22], [4.98, 7.04, 19.22], [4.98, 2.35, 19.22], [4.29, 8.02, 19.22], [5.67, 6.06, 19.22], [4.29, 1.37, 19.22], [5.67, 3.33, 19.22], [2.32, 9.34, 20.57], [0.95, 4.71, 20.64], [1.25, 0.41, 20.9], [1.42, 4.99, 21.71], [0.17, 0.85, 21.2], [1.86, 5.24, 22.83], [5.76, 1.09, 22.5], [3.39, 5.56, 23.52], [4.69, 3.58, 22.4], [4.27, 8.15, 23.05], [4.61, 4.78, 22.61], [4.74, 2.41, 22.14], [3.73, 7.21, 23.63], [4.76, -0.29, 22.54], [-0.06, 1.4, 23.93], [1.02, 0.74, 24.14], [2.0, 9.53, 24.37], [1.44, 2.66, 43.81], [1.52, 0.25, 43.46], [0.47, 3.34, 43.52], [3.91, 0.9, 43.2], [1.42, 0.33, 41.06], [3.79, 0.98, 40.7], [0.47, 0.98, 40.64], [1.74, 4.77, 40.21], [3.53, 1.22, 38.28], [5.89, 1.78, 37.76], [2.57, 1.79, 37.76], [1.61, 2.35, 37.25], [5.67, 2.06, 35.36], [1.38, 2.62, 34.85], [2.49, 8.88, 34.85], [3.74, 3.19, 34.34], [1.16, 2.9, 32.44], [1.3, 0.33, 31.93], [0.2, 3.46, 31.93], [3.66, 0.9, 31.42], [1.1, 0.44, 29.49], [3.48, 1.09, 29.06], [0.14, 1.13, 29.13], [1.36, 4.91, 28.64], [3.48, 1.36, 26.67], [5.83, 1.64, 26.29], [2.44, 2.0, 26.52], [1.39, 2.61, 26.42], [3.65, 5.79, 43.81], [3.73, 3.38, 43.46], [2.68, 6.47, 43.52], [-0.51, 4.03, 43.2], [3.63, 3.46, 41.06], [-0.64, 4.11, 40.7], [2.69, 4.11, 40.64], [3.95, 7.9, 40.21], [5.74, 4.35, 38.28], [1.46, 4.91, 37.76], [4.78, 4.92, 37.76], [3.82, 5.48, 37.25], [1.24, 5.19, 35.36], [3.6, 5.75, 34.85], [4.7, 2.62, 34.85], [5.96, 6.32, 34.34], [3.37, 6.03, 32.44], [3.52, 3.46, 31.93], [2.41, 6.59, 31.93], [5.88, 4.03, 31.42], [3.26, 3.61, 29.5], [5.63, 4.24, 29.06], [2.31, 4.26, 29.07], [3.56, 8.0, 28.54], [5.34, 4.32, 26.45], [1.13, 4.91, 26.25], [4.39, 4.67, 25.8], [3.37, 5.02, 25.15], [5.86, 8.92, 43.81], [5.95, 6.51, 43.46], [4.9, 0.21, 43.52], [1.7, 7.16, 43.2], [5.84, 6.59, 41.06], [1.58, 7.24, 40.7], [4.9, 7.24, 40.64], [-0.48, 1.64, 40.21], [1.32, 7.48, 38.28], [3.67, 8.04, 37.76], [0.36, 8.05, 37.76], [-0.61, 8.61, 37.25], [3.45, 8.32, 35.36], [5.81, 8.88, 34.85], [0.28, 5.75, 34.85], [1.53, 9.45, 34.34], [5.59, 9.16, 32.44], [5.73, 6.59, 31.93], [4.63, 0.33, 31.93], [1.45, 7.16, 31.42], [5.45, 6.72, 29.47], [1.22, 7.37, 29.01], [4.51, 7.36, 29.0], [5.83, 1.81, 28.75], [1.11, 7.29, 26.54], [3.3, 8.4, 26.04], [0.08, 7.95, 26.32], [5.71, 8.6, 26.14]], "largest_force_eV_per_A": 0.051}, "notes_on_the_results": {"warnings": ["Alone, the slab of SiC₂N₄ has states deep in its gap, as a face that isn't fully reconstructed does. Its bare levels, the dipole and the work may therefore be far from a real surface's, and so may the line-up where the crystals hardly bond.", "In the slab of CaCN₂, the elements' potentials have shifted from the bulk's by amounts that differ by 0.43 eV, and their mean places its edges.", "The joined cell has rearranged, moving an atom of N in SiC₂N₄ by 2.9 Å, and another search could end elsewhere.", "Alone, the slab of SiC₂N₄ has rearranged, moving an atom of N by 3.4 Å. Its bare levels are that slab's, and the work is measured against it."]}, "run_times": ["structure search with the learned potential PET-MAD and D3 (140 atoms): 634 s on 16 vCPUs (AMD EPYC).", "r²SCAN+rVV10 potentials and edges of a bulk crystal in our DFT code, 2 runs (4 to 14 atoms): 5 s each on 16 vCPUs (AMD EPYC).", "HSE06 band edges of a bulk crystal in our DFT code, 2 runs (4 to 14 atoms): 7 to 8 s each on 16 vCPUs (AMD EPYC, Intel Xeon).", "r²SCAN+rVV10 relaxation of a slab in our DFT code, 4 runs (56 to 140 atoms): 56 to 745 s each on 16 vCPUs (AMD EPYC).", "r²SCAN+rVV10 single point of a slab in our DFT code, 3 runs (56 to 140 atoms): 16 to 63 s each on 16 vCPUs (AMD EPYC)."]}